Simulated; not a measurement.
{"formula": "LaRh3Ge2", "space_group": "Imma", "property": "plasma frequency and Fermi velocity", "method": {"name": "r²SCAN", "program": "Our DFT code and BoltzTraP2 26.3.1", "known_error": "In our tests on 28 metals, its plasma frequencies missed the measured ones by 13% in the median and were mostly too high, most of all in the magnets Fe and FeSn, at 1.7 and 2.6 times the measured."}, "notes": ["BoltzTraP2 interpolated the bands from 1269 irreducible k-points. The sums over the Fermi surface are at 300 K, without spin–orbit coupling. The plasma frequency is Drude's, unscreened. All electrons are taken to have one mean free path λ, which isn't calculated. Correlations that make electrons heavier are left out."], "structure": {"cell": {"a": 7.401, "b": 9.885, "c": 5.707}, "sites": [["La", "4e", 0, 0.25, 0.7078], ["Rh", "4c", 0.25, 0.25, 0.25], ["Rh", "8f", 0.2809, 0, 0], ["Ge", "8h", 0, 0.0805, 0.2036]], "relaxed_in": "r²SCAN", "starting_structure": "a guess, made by putting other elements into another crystal's structure, and relaxing or resizing it with learned potentials"}, "values": {"plasma_frequency_eV": 2.46, "rms_fermi_velocity_1e5_m_per_s": 5.29, "resistivity_times_mean_free_path_1e-16_ohm_m2": 45.1, "lowest_plasma_frequency_eV": 1.8, "highest_plasma_frequency_eV": 3.16, "resistivity_times_mean_free_path_along_best_axis_1e-16_ohm_m2": 31.8, "resistivity_times_mean_free_path_along_worst_axis_1e-16_ohm_m2": 72.3}, "ground_state": {"method": "r²SCAN", "program": "our DFT code", "energy_above_hull_meV_per_atom": 0, "magnetic_order": "none"}, "notes_on_the_results": {"notes": ["The plasma frequency is 3.16 eV along a, 2.24 along b and 1.80 along c, with a root mean square of 2.46. On their own k-mesh, these sums have 0.14 states per eV and atom at the Fermi level.", "The resistivity times λ is 31.8 × 10⁻¹⁶ Ω m² along a, 47.1 along b and 72.3 along c, with a harmonic mean of 45.1.", "The remaining notes are on the crystal's structure and ground state.", "An estimate puts this formula's other structure higher. It rests on a stored DFT result in ABINIT's r²SCAN, shifted by a fit to the scale of our DFT code's r²SCAN. Only the shift depends on a structure that a learned potential relaxed."]}, "run_times": {"this_property": ["Our DFT code, r²SCAN single point with band energies, 8 runs (12 atoms, 240 k-points): from 9 s (bands at 72 k-points) to 53 s (bands at 635 k-points) on 16 vCPUs (Intel Xeon), summing to 4.8 min.", "BoltzTraP2, band interpolation and Boltzmann transport, 4 runs (12 atoms, 5 bands): from 4 s (188 irreducible k-points) to 10 s (1,269 irreducible k-points) on 4 vCPUs (AMD EPYC), summing to 25 s.", "Together these used 79 vCPU-minutes."]}}